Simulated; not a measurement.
{"series": "Thermal ALD on Mo(111) from MoO2I2", "what_changes": "the co-reactant", "about": "These values are gathered from the members' own records, and the series may have further members that aren't given here. A pair of members is compared in the methods that have both. The methods disagree on it if two put it in opposite orders, each by more than any stated margin, and it's otherwise too close to tell if one is within that margin. Signs are counted likewise. A percentage is null where the mean size is within the margin. Agreement between methods doesn't show that they're right.", "quantities": [{"quantity": "the lowest temperature at which the film grows, limited or not, in K", "methods_and_checks": ["Our own mean-field simulations of thermal ALD on one face of the film, every 25 °C from 50 to 650 °C, with rate constants from plane-wave DFT: rev-vdW-DF2's structures and vibrations, and each functional's single points. Doses are 10 Pa of the precursor for 2 s and 100 Pa of each co-reactant for 10 s. optB88-vdW is close kin to rev-vdW-DF2, and RPBE has no dispersion, which can give a molecule a false barrier to landing. The model has only the film's own surface and buries free carbon only where a quantity says so, so it can miss the decomposition that ends a real window. It assumes that by-products never return, so that an uphill cycle can run, that a dose of Si or B limits itself, and that just one layer of a compound film can react in a cycle, and mixes freely. It also assumes that H and a co-reactant's own species don't crowd the precursor's, though in DFT's layers they do. Many windows rest on that, so a note gives rev-vdW-DF2's value with shared crowding where it differs. Each cycle has its own list of steps, whose choice can change a carbon-bearing precursor's growth hundreds of times, and decide whether there is any. A full layer can jam, since a step's products need their whole size in it, which can give a false lack of growth. Growth can be very sensitive to those sizes: making one residue 7% smaller cut one cycle's a hundredfold, and giving fragments that differ only in H their own sizes, in place of one, moved some onsets by over 200 K, in several functionals alike. Growth counts as the film's where it's near its composition, the precursor doesn't go on depositing with its residues, and no one foreign solid stays favoured, with over one atom a nm² of its foreign elements on the face, through all the doses (in unlimited growth, the precursor's) of the last cycle, or of most of the last ones where they swing. One usually is after some dose, so a real film may be impure. Growth doesn't count as self-limited where a longer dose of the precursor, or of a co-reactant with Al or Zn, was found to raise the deposit steeply, to several layers. All four functionals put every checked deposition from a halide, a carbonyl or RuO4 too far uphill, by about half of its enthalpy's mean size, so a lack of growth, or etching, may be false even where they agree. This model missed our pass mark against published processes (70% of each outcome right, and temperatures within 50 K, better than guessing their median and 75% in order). So did an earlier version, whose cases guided its changes. It ran at its own doses, on flat faces, and is fitted to no case, but wasn't built blind to any. Growth counted, self-limited or not, at any temperature that the paper tried, unless one foreign solid stayed favoured. The figures are rev-vdW-DF2's. Its new cases are too few for a pass. Of 6 processes that grew the metal, it grew it in 3, but all of those are just old cases with one more dose. In 6 that grew an oxide or a nitride, it grew no metal, but nothing else either. For 7 precursors, its temperatures of decomposition were a mean 219 K from the published ones (42% of the absolute temperature; +162 K with its sign), or 120 K (23%; +40 K) if their carbon can become graphite, against 85 K for guessing their median. Many of the published ones are only upper bounds, and one is disputed. On the old cases, which are no test of the changes, it grew the metal in 19 of the 24 that did (RPBE in 4, and rev-vdW-DF2 in 2 if every adsorbate crowds every other), and wrongly in 3 of the 11 that didn't. It was off by 78 K (16%; +58 K) in 18 lowest reported temperatures of growth, against 47 K for guessing, and by 267 K (50%; +255 K) in 8 of decomposition, or 126 K (24%; +37 K) with graphite, against 86 K. Temperatures outside 50 to 650 °C count as those ends, and without graphite 9 of the 15 precursors didn't decompose below 650 °C. Most of the processes that grew the metal burn the ligands of Ru, Rh or Ir, and none confirms the model's growth from a chloride, or of a silicide or an aluminide. The model also missed our pass mark on published processes for Co, Cu, Ni, Pt, W and four nitrides, with no silicide or aluminide among them. They were listed beforehand, but the model was then changed after runs on closely related cycles, and a few weren't calculated. In rev-vdW-DF2 it grew the metal in 13 of 15 that did (7 if every adsorbate crowds every other, and 4 in RPBE), though two of those were only a Cu precursor's own decomposition. The count stayed at 13 until more of nitrogen's steps were added, which made it 14, but that came after these results had been seen, so the gain is no test. It grew the metal in just 2 of 12 more that had been set aside as poorer tests. It grew a conducting nitride in 2 of 10 that did, and only from 450 °C. Of 28 that gave an oxide, another nitride or nothing, it wrongly grew the conductor in 11 (4 with that crowding), and nothing in 14. With O₂ or O₃ as the only co-reactant, all 12 processes of Co, Cu, Ni and W really gave oxides, but it gave the metal in 7. It was off by a mean 122 K (23% of the absolute temperature; +89 K with its sign) in 11 lowest reported temperatures of growth, most of all on the nitrides, against 79 K for guessing their median. In 11 temperatures of decomposition, many only bounds and none on Cu or Ni, it was off by 264 K (51%; +264 K), or 135 K (26%; +84 K) with graphite, against 66 K. Those figures count as 650 °C the 2 that didn't grow below that, and the 7 that didn't decompose (1 with graphite)."], "members": [{"member": "Al(CH3)3", "note": "None up to 923 K in rev-vdW-DF2, r²SCAN+rVV10, optB88-vdW and RPBE. The cycles already deposit from 748 K in RPBE (solid Al2O3), and only the favouring of that solid keeps this from counting. How much of it would form wasn't calculated. MoO2I or MoO3 leaves as fast as its vapour pressure in the model allows at 500 to 550 and 625 to 650 °C in rev-vdW-DF2; 600 °C in r²SCAN+rVV10; 525 to 650 °C in optB88-vdW. That rate is an upper bound, and the pressure can be several powers of ten off, so any etching, onset or end of growth there is unsure. In rev-vdW-DF2 MoO2I2's dose is over 10,000 times its vapour pressure at 50 to 75 °C, so it would probably just condense there. The model doesn't let it, so any growth there may be false. In rev-vdW-DF2 at 125 to 650 °C the cycles leave over 1.5 units of adsorbed oxide on each nm². Its crowding is from DFT's layers, which from 5 or 6 units a nm² are two storeys of linked oxide, so a real face may go on oxidising. Those curves are unsure among O*, and any oxyhalides keep their footprints. "}, {"member": "B2H6", "note": "None up to 923 K in rev-vdW-DF2, r²SCAN+rVV10, optB88-vdW and RPBE. MoO2I or MoO3 leaves as fast as its vapour pressure in the model allows at 550 and 625 to 650 °C in rev-vdW-DF2; 550 to 650 °C in optB88-vdW. That rate is an upper bound, and the pressure can be several powers of ten off, so any etching, onset or end of growth there is unsure. In rev-vdW-DF2 MoO2I2's dose is over 10,000 times its vapour pressure at 50 to 75 °C, so it would probably just condense there. The model doesn't let it, so any growth there may be false. In rev-vdW-DF2 at 225 to 650 °C the cycles leave over 1.5 units of adsorbed oxide on each nm². Its crowding is from DFT's layers, which from 5 or 6 units a nm² are two storeys of linked oxide, so a real face may go on oxidising. Those curves are unsure among O*, and any oxyhalides keep their footprints. Near or below the simulated amounts of B*, DFT's layers rebuild the face or react, so their saturation is unsure, and a real face may go on reacting."}, {"member": "CH3OH", "note": "None up to 923 K in rev-vdW-DF2, r²SCAN+rVV10, optB88-vdW and RPBE. MoO2I or MoO3 leaves as fast as its vapour pressure in the model allows at 550 and 625 to 650 °C in rev-vdW-DF2; 550 to 650 °C in optB88-vdW. That rate is an upper bound, and the pressure can be several powers of ten off, so any etching, onset or end of growth there is unsure. In rev-vdW-DF2 MoO2I2's dose is over 10,000 times its vapour pressure at 50 to 75 °C, so it would probably just condense there. The model doesn't let it, so any growth there may be false. In rev-vdW-DF2 at 325 to 650 °C the cycles leave over 1.5 units of adsorbed oxide on each nm². Its crowding is from DFT's layers, which from 5 or 6 units a nm² are two storeys of linked oxide, so a real face may go on oxidising. Those curves are unsure among O*, and any oxyhalides keep their footprints. "}, {"member": "H2", "note": "None up to 923 K in rev-vdW-DF2 and RPBE. MoO2I or MoO3 leaves as fast as its vapour pressure in the model allows at 500 to 550 and 650 °C in rev-vdW-DF2; 550 °C in r²SCAN+rVV10; 525 to 650 °C in optB88-vdW. That rate is an upper bound, and the pressure can be several powers of ten off, so any etching, onset or end of growth there is unsure. In rev-vdW-DF2 MoO2I2's dose is over 10,000 times its vapour pressure at 50 to 75 °C, so it would probably just condense there. The model doesn't let it, so any growth there may be false. In rev-vdW-DF2 at 325 to 650 °C the cycles leave over 1.5 units of adsorbed oxide on each nm². Its crowding is from DFT's layers, which from 5 or 6 units a nm² are two storeys of linked oxide, so a real face may go on oxidising. Those curves are unsure among O*, and any oxyhalides keep their footprints. ", "r²SCAN+rVV10": 748.0, "optB88-vdW": 898.0}, {"member": "H2O", "note": "None up to 923 K in rev-vdW-DF2, r²SCAN+rVV10, optB88-vdW and RPBE. MoO2I or MoO3 leaves as fast as its vapour pressure in the model allows at 550 and 625 to 650 °C in rev-vdW-DF2; 550 to 650 °C in optB88-vdW; 300 to 350 °C in RPBE. That rate is an upper bound, and the pressure can be several powers of ten off, so any etching, onset or end of growth there is unsure. In rev-vdW-DF2 MoO2I2's dose is over 10,000 times its vapour pressure at 50 to 75 °C, so it would probably just condense there. The model doesn't let it, so any growth there may be false. Up to 400 °C the film is etched as MoO3 in only some functionals (325 to 400 °C in RPBE), so that may be their error. At 325 °C that gas's vapour pressure is about 1e-17 Pa in rev-vdW-DF2, 1e-21 Pa in r²SCAN+rVV10, 1e-19 Pa in optB88-vdW and 1e-6 Pa in RPBE. In rev-vdW-DF2 at 150 to 650 °C the cycles leave over 1.5 units of adsorbed oxide on each nm². Its crowding is from DFT's layers, which from 5 or 6 units a nm² are two storeys of linked oxide, so a real face may go on oxidising. Those curves are unsure among O*, and any oxyhalides keep their footprints. Near or below the simulated amounts of O*, DFT's layers rebuild the face or react, so their saturation is unsure, and a real face may go on reacting."}, {"member": "HCOOH", "note": "None up to 923 K in rev-vdW-DF2, r²SCAN+rVV10, optB88-vdW and RPBE. MoO2I or MoO3 leaves as fast as its vapour pressure in the model allows at 550 and 625 to 650 °C in rev-vdW-DF2; 550 to 650 °C in optB88-vdW. That rate is an upper bound, and the pressure can be several powers of ten off, so any etching, onset or end of growth there is unsure. In rev-vdW-DF2 MoO2I2's dose is over 10,000 times its vapour pressure at 50 to 75 °C, so it would probably just condense there. The model doesn't let it, so any growth there may be false. In rev-vdW-DF2 at 250 to 650 °C the cycles leave over 1.5 units of adsorbed oxide on each nm². Its crowding is from DFT's layers, which from 5 or 6 units a nm² are two storeys of linked oxide, so a real face may go on oxidising. Those curves are unsure among O*, and any oxyhalides keep their footprints. "}, {"member": "N2H4", "note": "None up to 923 K in rev-vdW-DF2 and RPBE. The cycles already deposit from 748 K in r²SCAN+rVV10 (solid MoO2), and only the favouring of that solid keeps this from counting. How much of it would form wasn't calculated. MoO2I or MoO3 leaves as fast as its vapour pressure in the model allows at 500 to 550 and 650 °C in rev-vdW-DF2; 550 °C in r²SCAN+rVV10; 525 to 650 °C in optB88-vdW. That rate is an upper bound, and the pressure can be several powers of ten off, so any etching, onset or end of growth there is unsure. In rev-vdW-DF2 MoO2I2's dose is over 10,000 times its vapour pressure at 50 to 75 °C, so it would probably just condense there. The model doesn't let it, so any growth there may be false. In rev-vdW-DF2 at 225 to 650 °C the cycles leave over 1.5 units of adsorbed oxide on each nm². Its crowding is from DFT's layers, which from 5 or 6 units a nm² are two storeys of linked oxide, so a real face may go on oxidising. Those curves are unsure among O*, and any oxyhalides keep their footprints. Near or below the simulated amounts of N*, DFT's layers rebuild the face or react, so their saturation is unsure, and a real face may go on reacting.", "r²SCAN+rVV10": 873.0, "optB88-vdW": 898.0}, {"member": "NH3", "note": "None up to 923 K in rev-vdW-DF2 and RPBE. The cycles already deposit from 748 K in r²SCAN+rVV10 (solid MoO2), and only the favouring of that solid keeps this from counting. How much of it would form wasn't calculated. MoO2I or MoO3 leaves as fast as its vapour pressure in the model allows at 500 to 550 and 650 °C in rev-vdW-DF2; 550 °C in r²SCAN+rVV10; 525 to 650 °C in optB88-vdW. That rate is an upper bound, and the pressure can be several powers of ten off, so any etching, onset or end of growth there is unsure. In rev-vdW-DF2 MoO2I2's dose is over 10,000 times its vapour pressure at 50 to 75 °C, so it would probably just condense there. The model doesn't let it, so any growth there may be false. In rev-vdW-DF2 at 225 to 650 °C the cycles leave over 1.5 units of adsorbed oxide on each nm². Its crowding is from DFT's layers, which from 5 or 6 units a nm² are two storeys of linked oxide, so a real face may go on oxidising. Those curves are unsure among O*, and any oxyhalides keep their footprints. Near or below the simulated amounts of N*, DFT's layers rebuild the face or react, so their saturation is unsure, and a real face may go on reacting.", "r²SCAN+rVV10": 898.0, "optB88-vdW": 898.0}, {"member": "O2", "note": "None up to 923 K in rev-vdW-DF2, r²SCAN+rVV10, optB88-vdW and RPBE. MoO2 or MoO2I or MoO3 leaves as fast as its vapour pressure in the model allows at 550 and 625 to 650 °C in rev-vdW-DF2; 550 to 650 °C in optB88-vdW; 350 to 375 and 625 to 650 °C in RPBE. That rate is an upper bound, and the pressure can be several powers of ten off, so any etching, onset or end of growth there is unsure. In rev-vdW-DF2 MoO2I2's dose is over 10,000 times its vapour pressure at 50 to 75 °C, so it would probably just condense there. The model doesn't let it, so any growth there may be false. Up to 400 °C the film is etched as MoO3 in only some functionals (350 to 400 °C in RPBE), so that may be their error. At 350 °C that gas's vapour pressure is about 1e-16 Pa in rev-vdW-DF2, 1e-20 Pa in r²SCAN+rVV10, 1e-17 Pa in optB88-vdW and 1e-5 Pa in RPBE. In rev-vdW-DF2 at 325 to 650 °C the cycles leave over 1.5 units of adsorbed oxide on each nm². Its crowding is from DFT's layers, which from 5 or 6 units a nm² are two storeys of linked oxide, so a real face may go on oxidising. Those curves are unsure among O*, and any oxyhalides keep their footprints. Near or below the simulated amounts of O*, DFT's layers rebuild the face or react, so their saturation is unsure, and a real face may go on reacting."}, {"member": "O2 and then H2", "note": "None up to 923 K in rev-vdW-DF2 and RPBE. MoO2 or MoO2I or MoO3 leaves as fast as its vapour pressure in the model allows at 500 to 550 and 625 to 650 °C in rev-vdW-DF2; 550 °C in r²SCAN+rVV10; 525 to 650 °C in optB88-vdW; 325 to 350 and 625 to 650 °C in RPBE. That rate is an upper bound, and the pressure can be several powers of ten off, so any etching, onset or end of growth there is unsure. In rev-vdW-DF2 MoO2I2's dose is over 10,000 times its vapour pressure at 50 to 75 °C, so it would probably just condense there. The model doesn't let it, so any growth there may be false. At 400 °C in r²SCAN+rVV10 the cycles don't settle, but swing, and their mean is given. Such swings need the model's uniform layer, and may not be real. Up to 400 °C the film is etched as MoO3 in only some functionals (325 to 400 °C in RPBE), so that may be their error. At 325 °C that gas's vapour pressure is about 1e-17 Pa in rev-vdW-DF2, 1e-21 Pa in r²SCAN+rVV10, 1e-19 Pa in optB88-vdW and 1e-6 Pa in RPBE. In rev-vdW-DF2 at 300 to 650 °C the cycles leave over 1.5 units of adsorbed oxide on each nm². Its crowding is from DFT's layers, which from 5 or 6 units a nm² are two storeys of linked oxide, so a real face may go on oxidising. Those curves are unsure among O*, and any oxyhalides keep their footprints. Near or below the simulated amounts of O*, DFT's layers rebuild the face or react, so their saturation is unsure, and a real face may go on reacting.", "r²SCAN+rVV10": 748.0, "optB88-vdW": 898.0}, {"member": "Si2H6", "note": "None up to 923 K in rev-vdW-DF2, r²SCAN+rVV10 and optB88-vdW. The cycles already deposit from 898 K in optB88-vdW (solid SiO2) and 723 K in RPBE (solid SiO2), and only the favouring of that solid keeps this from counting. How much of it would form wasn't calculated. MoO2I or MoO3 or SiO leaves as fast as its vapour pressure in the model allows at 550 to 650 °C in rev-vdW-DF2; 525 to 650 °C in optB88-vdW; 425 to 550 °C in RPBE. That rate is an upper bound, and the pressure can be several powers of ten off, so any etching, onset or end of growth there is unsure. In rev-vdW-DF2 MoO2I2's dose is over 10,000 times its vapour pressure at 50 to 75 °C, so it would probably just condense there. The model doesn't let it, so any growth there may be false. In rev-vdW-DF2 at 225 to 650 °C the cycles leave over 1.5 units of adsorbed oxide on each nm². Its crowding is from DFT's layers, which from 5 or 6 units a nm² are two storeys of linked oxide, so a real face may go on oxidising. Those curves are unsure among O*, and any oxyhalides keep their footprints. ", "RPBE": 823.0}, {"member": "SiH4", "note": "None up to 923 K in rev-vdW-DF2, r²SCAN+rVV10 and optB88-vdW. The cycles already deposit from 898 K in optB88-vdW (solid SiO2) and 723 K in RPBE (solid SiO2), and only the favouring of that solid keeps this from counting. How much of it would form wasn't calculated. MoO2I or MoO3 or SiO leaves as fast as its vapour pressure in the model allows at 550 to 650 °C in rev-vdW-DF2; 525 to 650 °C in optB88-vdW; 425 to 550 °C in RPBE. That rate is an upper bound, and the pressure can be several powers of ten off, so any etching, onset or end of growth there is unsure. In rev-vdW-DF2 MoO2I2's dose is over 10,000 times its vapour pressure at 50 to 75 °C, so it would probably just condense there. The model doesn't let it, so any growth there may be false. In rev-vdW-DF2 at 225 to 650 °C the cycles leave over 1.5 units of adsorbed oxide on each nm². Its crowding is from DFT's layers, which from 5 or 6 units a nm² are two storeys of linked oxide, so a real face may go on oxidising. Those curves are unsure among O*, and any oxyhalides keep their footprints. ", "RPBE": 823.0}], "agreement": {"margin": 25.0, "all methods but RPBE": {"on_each_member's_sign": {"agree": 4, "disagree": 0}, "on_each_pair's_order": {"agree": 0, "disagree": 0, "too_close_to_tell": 6}}, "all methods": {"on_each_member's_sign": {"agree": 4, "disagree": 0}, "on_each_pair's_order": {"agree": 0, "disagree": 0, "too_close_to_tell": 6}}, "optB88-vdW against r²SCAN+rVV10": {"on_each_member's_sign": {"agree": 4, "disagree": 0}, "on_each_pair's_order": {"agree": 0, "disagree": 0, "too_close_to_tell": 6}, "mean_difference": 81.2, "mean_absolute_difference_as_percent_of_the_mean_size": 9.9, "mean_absolute_difference_in_changes_between_members_as_percent_of_their_mean_size": 100.0}}}, {"quantity": "the width of the film's window of self-limited growth up to 400 °C, in K (25 for each temperature in it)", "methods_and_checks": ["Our own mean-field simulations of thermal ALD on one face of the film, every 25 °C from 50 to 650 °C, with rate constants from plane-wave DFT: rev-vdW-DF2's structures and vibrations, and each functional's single points. Doses are 10 Pa of the precursor for 2 s and 100 Pa of each co-reactant for 10 s. optB88-vdW is close kin to rev-vdW-DF2, and RPBE has no dispersion, which can give a molecule a false barrier to landing. The model has only the film's own surface and buries free carbon only where a quantity says so, so it can miss the decomposition that ends a real window. It assumes that by-products never return, so that an uphill cycle can run, that a dose of Si or B limits itself, and that just one layer of a compound film can react in a cycle, and mixes freely. It also assumes that H and a co-reactant's own species don't crowd the precursor's, though in DFT's layers they do. Many windows rest on that, so a note gives rev-vdW-DF2's value with shared crowding where it differs. Each cycle has its own list of steps, whose choice can change a carbon-bearing precursor's growth hundreds of times, and decide whether there is any. A full layer can jam, since a step's products need their whole size in it, which can give a false lack of growth. Growth can be very sensitive to those sizes: making one residue 7% smaller cut one cycle's a hundredfold, and giving fragments that differ only in H their own sizes, in place of one, moved some onsets by over 200 K, in several functionals alike. Growth counts as the film's where it's near its composition, the precursor doesn't go on depositing with its residues, and no one foreign solid stays favoured, with over one atom a nm² of its foreign elements on the face, through all the doses (in unlimited growth, the precursor's) of the last cycle, or of most of the last ones where they swing. One usually is after some dose, so a real film may be impure. Growth doesn't count as self-limited where a longer dose of the precursor, or of a co-reactant with Al or Zn, was found to raise the deposit steeply, to several layers. All four functionals put every checked deposition from a halide, a carbonyl or RuO4 too far uphill, by about half of its enthalpy's mean size, so a lack of growth, or etching, may be false even where they agree. This model missed our pass mark against published processes (70% of each outcome right, and temperatures within 50 K, better than guessing their median and 75% in order). So did an earlier version, whose cases guided its changes. It ran at its own doses, on flat faces, and is fitted to no case, but wasn't built blind to any. Growth counted, self-limited or not, at any temperature that the paper tried, unless one foreign solid stayed favoured. The figures are rev-vdW-DF2's. Its new cases are too few for a pass. Of 6 processes that grew the metal, it grew it in 3, but all of those are just old cases with one more dose. In 6 that grew an oxide or a nitride, it grew no metal, but nothing else either. For 7 precursors, its temperatures of decomposition were a mean 219 K from the published ones (42% of the absolute temperature; +162 K with its sign), or 120 K (23%; +40 K) if their carbon can become graphite, against 85 K for guessing their median. Many of the published ones are only upper bounds, and one is disputed. On the old cases, which are no test of the changes, it grew the metal in 19 of the 24 that did (RPBE in 4, and rev-vdW-DF2 in 2 if every adsorbate crowds every other), and wrongly in 3 of the 11 that didn't. It was off by 78 K (16%; +58 K) in 18 lowest reported temperatures of growth, against 47 K for guessing, and by 267 K (50%; +255 K) in 8 of decomposition, or 126 K (24%; +37 K) with graphite, against 86 K. Temperatures outside 50 to 650 °C count as those ends, and without graphite 9 of the 15 precursors didn't decompose below 650 °C. Most of the processes that grew the metal burn the ligands of Ru, Rh or Ir, and none confirms the model's growth from a chloride, or of a silicide or an aluminide. The model also missed our pass mark on published processes for Co, Cu, Ni, Pt, W and four nitrides, with no silicide or aluminide among them. They were listed beforehand, but the model was then changed after runs on closely related cycles, and a few weren't calculated. In rev-vdW-DF2 it grew the metal in 13 of 15 that did (7 if every adsorbate crowds every other, and 4 in RPBE), though two of those were only a Cu precursor's own decomposition. The count stayed at 13 until more of nitrogen's steps were added, which made it 14, but that came after these results had been seen, so the gain is no test. It grew the metal in just 2 of 12 more that had been set aside as poorer tests. It grew a conducting nitride in 2 of 10 that did, and only from 450 °C. Of 28 that gave an oxide, another nitride or nothing, it wrongly grew the conductor in 11 (4 with that crowding), and nothing in 14. With O₂ or O₃ as the only co-reactant, all 12 processes of Co, Cu, Ni and W really gave oxides, but it gave the metal in 7. It was off by a mean 122 K (23% of the absolute temperature; +89 K with its sign) in 11 lowest reported temperatures of growth, most of all on the nitrides, against 79 K for guessing their median. In 11 temperatures of decomposition, many only bounds and none on Cu or Ni, it was off by 264 K (51%; +264 K), or 135 K (26%; +84 K) with graphite, against 66 K. Those figures count as 650 °C the 2 that didn't grow below that, and the 7 that didn't decompose (1 with graphite)."], "members": [{"member": "Al(CH3)3", "note": "MoO2I or MoO3 leaves as fast as its vapour pressure in the model allows at 500 to 550 and 625 to 650 °C in rev-vdW-DF2; 600 °C in r²SCAN+rVV10; 525 to 650 °C in optB88-vdW. That rate is an upper bound, and the pressure can be several powers of ten off, so any etching, onset or end of growth there is unsure. In rev-vdW-DF2 MoO2I2's dose is over 10,000 times its vapour pressure at 50 to 75 °C, so it would probably just condense there. The model doesn't let it, so any growth there may be false. In rev-vdW-DF2 at 125 to 650 °C the cycles leave over 1.5 units of adsorbed oxide on each nm². Its crowding is from DFT's layers, which from 5 or 6 units a nm² are two storeys of linked oxide, so a real face may go on oxidising. Those curves are unsure among O*, and any oxyhalides keep their footprints. ", "rev-vdW-DF2": 0.0, "r²SCAN+rVV10": 0.0, "optB88-vdW": 0.0, "RPBE": 0.0}, {"member": "B2H6", "note": "MoO2I or MoO3 leaves as fast as its vapour pressure in the model allows at 550 and 625 to 650 °C in rev-vdW-DF2; 550 to 650 °C in optB88-vdW. That rate is an upper bound, and the pressure can be several powers of ten off, so any etching, onset or end of growth there is unsure. In rev-vdW-DF2 MoO2I2's dose is over 10,000 times its vapour pressure at 50 to 75 °C, so it would probably just condense there. The model doesn't let it, so any growth there may be false. In rev-vdW-DF2 at 225 to 650 °C the cycles leave over 1.5 units of adsorbed oxide on each nm². Its crowding is from DFT's layers, which from 5 or 6 units a nm² are two storeys of linked oxide, so a real face may go on oxidising. Those curves are unsure among O*, and any oxyhalides keep their footprints. Near or below the simulated amounts of B*, DFT's layers rebuild the face or react, so their saturation is unsure, and a real face may go on reacting.", "rev-vdW-DF2": 0.0, "r²SCAN+rVV10": 0.0, "optB88-vdW": 0.0, "RPBE": 0.0}, {"member": "CH3OH", "note": "MoO2I or MoO3 leaves as fast as its vapour pressure in the model allows at 550 and 625 to 650 °C in rev-vdW-DF2; 550 to 650 °C in optB88-vdW. That rate is an upper bound, and the pressure can be several powers of ten off, so any etching, onset or end of growth there is unsure. In rev-vdW-DF2 MoO2I2's dose is over 10,000 times its vapour pressure at 50 to 75 °C, so it would probably just condense there. The model doesn't let it, so any growth there may be false. In rev-vdW-DF2 at 325 to 650 °C the cycles leave over 1.5 units of adsorbed oxide on each nm². Its crowding is from DFT's layers, which from 5 or 6 units a nm² are two storeys of linked oxide, so a real face may go on oxidising. Those curves are unsure among O*, and any oxyhalides keep their footprints. ", "rev-vdW-DF2": 0.0, "r²SCAN+rVV10": 0.0, "optB88-vdW": 0.0, "RPBE": 0.0}, {"member": "H2", "note": "MoO2I or MoO3 leaves as fast as its vapour pressure in the model allows at 500 to 550 and 650 °C in rev-vdW-DF2; 550 °C in r²SCAN+rVV10; 525 to 650 °C in optB88-vdW. That rate is an upper bound, and the pressure can be several powers of ten off, so any etching, onset or end of growth there is unsure. In rev-vdW-DF2 MoO2I2's dose is over 10,000 times its vapour pressure at 50 to 75 °C, so it would probably just condense there. The model doesn't let it, so any growth there may be false. In rev-vdW-DF2 at 325 to 650 °C the cycles leave over 1.5 units of adsorbed oxide on each nm². Its crowding is from DFT's layers, which from 5 or 6 units a nm² are two storeys of linked oxide, so a real face may go on oxidising. Those curves are unsure among O*, and any oxyhalides keep their footprints. ", "rev-vdW-DF2": 0.0, "r²SCAN+rVV10": 0.0, "optB88-vdW": 0.0, "RPBE": 0.0}, {"member": "H2O", "note": "MoO2I or MoO3 leaves as fast as its vapour pressure in the model allows at 550 and 625 to 650 °C in rev-vdW-DF2; 550 to 650 °C in optB88-vdW; 300 to 350 °C in RPBE. That rate is an upper bound, and the pressure can be several powers of ten off, so any etching, onset or end of growth there is unsure. In rev-vdW-DF2 MoO2I2's dose is over 10,000 times its vapour pressure at 50 to 75 °C, so it would probably just condense there. The model doesn't let it, so any growth there may be false. Up to 400 °C the film is etched as MoO3 in only some functionals (325 to 400 °C in RPBE), so that may be their error. At 325 °C that gas's vapour pressure is about 1e-17 Pa in rev-vdW-DF2, 1e-21 Pa in r²SCAN+rVV10, 1e-19 Pa in optB88-vdW and 1e-6 Pa in RPBE. In rev-vdW-DF2 at 150 to 650 °C the cycles leave over 1.5 units of adsorbed oxide on each nm². Its crowding is from DFT's layers, which from 5 or 6 units a nm² are two storeys of linked oxide, so a real face may go on oxidising. Those curves are unsure among O*, and any oxyhalides keep their footprints. Near or below the simulated amounts of O*, DFT's layers rebuild the face or react, so their saturation is unsure, and a real face may go on reacting.", "rev-vdW-DF2": 0.0, "r²SCAN+rVV10": 0.0, "optB88-vdW": 0.0, "RPBE": 0.0}, {"member": "HCOOH", "note": "MoO2I or MoO3 leaves as fast as its vapour pressure in the model allows at 550 and 625 to 650 °C in rev-vdW-DF2; 550 to 650 °C in optB88-vdW. That rate is an upper bound, and the pressure can be several powers of ten off, so any etching, onset or end of growth there is unsure. In rev-vdW-DF2 MoO2I2's dose is over 10,000 times its vapour pressure at 50 to 75 °C, so it would probably just condense there. The model doesn't let it, so any growth there may be false. In rev-vdW-DF2 at 250 to 650 °C the cycles leave over 1.5 units of adsorbed oxide on each nm². Its crowding is from DFT's layers, which from 5 or 6 units a nm² are two storeys of linked oxide, so a real face may go on oxidising. Those curves are unsure among O*, and any oxyhalides keep their footprints. ", "rev-vdW-DF2": 0.0, "r²SCAN+rVV10": 0.0, "optB88-vdW": 0.0, "RPBE": 0.0}, {"member": "N2H4", "note": "MoO2I or MoO3 leaves as fast as its vapour pressure in the model allows at 500 to 550 and 650 °C in rev-vdW-DF2; 550 °C in r²SCAN+rVV10; 525 to 650 °C in optB88-vdW. That rate is an upper bound, and the pressure can be several powers of ten off, so any etching, onset or end of growth there is unsure. In rev-vdW-DF2 MoO2I2's dose is over 10,000 times its vapour pressure at 50 to 75 °C, so it would probably just condense there. The model doesn't let it, so any growth there may be false. In rev-vdW-DF2 at 225 to 650 °C the cycles leave over 1.5 units of adsorbed oxide on each nm². Its crowding is from DFT's layers, which from 5 or 6 units a nm² are two storeys of linked oxide, so a real face may go on oxidising. Those curves are unsure among O*, and any oxyhalides keep their footprints. Near or below the simulated amounts of N*, DFT's layers rebuild the face or react, so their saturation is unsure, and a real face may go on reacting.", "rev-vdW-DF2": 0.0, "r²SCAN+rVV10": 0.0, "optB88-vdW": 0.0, "RPBE": 0.0}, {"member": "NH3", "note": "MoO2I or MoO3 leaves as fast as its vapour pressure in the model allows at 500 to 550 and 650 °C in rev-vdW-DF2; 550 °C in r²SCAN+rVV10; 525 to 650 °C in optB88-vdW. That rate is an upper bound, and the pressure can be several powers of ten off, so any etching, onset or end of growth there is unsure. In rev-vdW-DF2 MoO2I2's dose is over 10,000 times its vapour pressure at 50 to 75 °C, so it would probably just condense there. The model doesn't let it, so any growth there may be false. In rev-vdW-DF2 at 225 to 650 °C the cycles leave over 1.5 units of adsorbed oxide on each nm². Its crowding is from DFT's layers, which from 5 or 6 units a nm² are two storeys of linked oxide, so a real face may go on oxidising. Those curves are unsure among O*, and any oxyhalides keep their footprints. Near or below the simulated amounts of N*, DFT's layers rebuild the face or react, so their saturation is unsure, and a real face may go on reacting.", "rev-vdW-DF2": 0.0, "r²SCAN+rVV10": 0.0, "optB88-vdW": 0.0, "RPBE": 0.0}, {"member": "O2", "note": "MoO2 or MoO2I or MoO3 leaves as fast as its vapour pressure in the model allows at 550 and 625 to 650 °C in rev-vdW-DF2; 550 to 650 °C in optB88-vdW; 350 to 375 and 625 to 650 °C in RPBE. That rate is an upper bound, and the pressure can be several powers of ten off, so any etching, onset or end of growth there is unsure. In rev-vdW-DF2 MoO2I2's dose is over 10,000 times its vapour pressure at 50 to 75 °C, so it would probably just condense there. The model doesn't let it, so any growth there may be false. Up to 400 °C the film is etched as MoO3 in only some functionals (350 to 400 °C in RPBE), so that may be their error. At 350 °C that gas's vapour pressure is about 1e-16 Pa in rev-vdW-DF2, 1e-20 Pa in r²SCAN+rVV10, 1e-17 Pa in optB88-vdW and 1e-5 Pa in RPBE. In rev-vdW-DF2 at 325 to 650 °C the cycles leave over 1.5 units of adsorbed oxide on each nm². Its crowding is from DFT's layers, which from 5 or 6 units a nm² are two storeys of linked oxide, so a real face may go on oxidising. Those curves are unsure among O*, and any oxyhalides keep their footprints. Near or below the simulated amounts of O*, DFT's layers rebuild the face or react, so their saturation is unsure, and a real face may go on reacting.", "rev-vdW-DF2": 0.0, "r²SCAN+rVV10": 0.0, "optB88-vdW": 0.0, "RPBE": 0.0}, {"member": "O2 and then H2", "note": "MoO2 or MoO2I or MoO3 leaves as fast as its vapour pressure in the model allows at 500 to 550 and 625 to 650 °C in rev-vdW-DF2; 550 °C in r²SCAN+rVV10; 525 to 650 °C in optB88-vdW; 325 to 350 and 625 to 650 °C in RPBE. That rate is an upper bound, and the pressure can be several powers of ten off, so any etching, onset or end of growth there is unsure. In rev-vdW-DF2 MoO2I2's dose is over 10,000 times its vapour pressure at 50 to 75 °C, so it would probably just condense there. The model doesn't let it, so any growth there may be false. At 400 °C in r²SCAN+rVV10 the cycles don't settle, but swing, and their mean is given. Such swings need the model's uniform layer, and may not be real. Up to 400 °C the film is etched as MoO3 in only some functionals (325 to 400 °C in RPBE), so that may be their error. At 325 °C that gas's vapour pressure is about 1e-17 Pa in rev-vdW-DF2, 1e-21 Pa in r²SCAN+rVV10, 1e-19 Pa in optB88-vdW and 1e-6 Pa in RPBE. In rev-vdW-DF2 at 300 to 650 °C the cycles leave over 1.5 units of adsorbed oxide on each nm². Its crowding is from DFT's layers, which from 5 or 6 units a nm² are two storeys of linked oxide, so a real face may go on oxidising. Those curves are unsure among O*, and any oxyhalides keep their footprints. Near or below the simulated amounts of O*, DFT's layers rebuild the face or react, so their saturation is unsure, and a real face may go on reacting.", "rev-vdW-DF2": 0.0, "r²SCAN+rVV10": 0.0, "optB88-vdW": 0.0, "RPBE": 0.0}, {"member": "Si2H6", "note": "MoO2I or MoO3 or SiO leaves as fast as its vapour pressure in the model allows at 550 to 650 °C in rev-vdW-DF2; 525 to 650 °C in optB88-vdW; 425 to 550 °C in RPBE. That rate is an upper bound, and the pressure can be several powers of ten off, so any etching, onset or end of growth there is unsure. In rev-vdW-DF2 MoO2I2's dose is over 10,000 times its vapour pressure at 50 to 75 °C, so it would probably just condense there. The model doesn't let it, so any growth there may be false. In rev-vdW-DF2 at 225 to 650 °C the cycles leave over 1.5 units of adsorbed oxide on each nm². Its crowding is from DFT's layers, which from 5 or 6 units a nm² are two storeys of linked oxide, so a real face may go on oxidising. Those curves are unsure among O*, and any oxyhalides keep their footprints. ", "rev-vdW-DF2": 0.0, "r²SCAN+rVV10": 0.0, "optB88-vdW": 0.0, "RPBE": 0.0}, {"member": "SiH4", "note": "MoO2I or MoO3 or SiO leaves as fast as its vapour pressure in the model allows at 550 to 650 °C in rev-vdW-DF2; 525 to 650 °C in optB88-vdW; 425 to 550 °C in RPBE. That rate is an upper bound, and the pressure can be several powers of ten off, so any etching, onset or end of growth there is unsure. In rev-vdW-DF2 MoO2I2's dose is over 10,000 times its vapour pressure at 50 to 75 °C, so it would probably just condense there. The model doesn't let it, so any growth there may be false. In rev-vdW-DF2 at 225 to 650 °C the cycles leave over 1.5 units of adsorbed oxide on each nm². Its crowding is from DFT's layers, which from 5 or 6 units a nm² are two storeys of linked oxide, so a real face may go on oxidising. Those curves are unsure among O*, and any oxyhalides keep their footprints. ", "rev-vdW-DF2": 0.0, "r²SCAN+rVV10": 0.0, "optB88-vdW": 0.0, "RPBE": 0.0}], "agreement": {"margin": 25.0, "all methods but RPBE": {"on_each_member's_sign": {"agree": 0, "disagree": 0, "too_close_to_tell": 12}, "on_each_pair's_order": {"agree": 0, "disagree": 0, "too_close_to_tell": 66}}, "all methods": {"on_each_member's_sign": {"agree": 0, "disagree": 0, "too_close_to_tell": 12}, "on_each_pair's_order": {"agree": 0, "disagree": 0, "too_close_to_tell": 66}}, "r²SCAN+rVV10 against rev-vdW-DF2": {"on_each_member's_sign": {"agree": 0, "disagree": 0, "too_close_to_tell": 12}, "on_each_pair's_order": {"agree": 0, "disagree": 0, "too_close_to_tell": 66}, "mean_difference": 0.0, "mean_absolute_difference_as_percent_of_the_mean_size": null, "mean_absolute_difference_in_changes_between_members_as_percent_of_their_mean_size": null}, "optB88-vdW against rev-vdW-DF2": {"on_each_member's_sign": {"agree": 0, "disagree": 0, "too_close_to_tell": 12}, "on_each_pair's_order": {"agree": 0, "disagree": 0, "too_close_to_tell": 66}, "mean_difference": 0.0, "mean_absolute_difference_as_percent_of_the_mean_size": null, "mean_absolute_difference_in_changes_between_members_as_percent_of_their_mean_size": null}, "RPBE against rev-vdW-DF2": {"on_each_member's_sign": {"agree": 0, "disagree": 0, "too_close_to_tell": 12}, "on_each_pair's_order": {"agree": 0, "disagree": 0, "too_close_to_tell": 66}, "mean_difference": 0.0, "mean_absolute_difference_as_percent_of_the_mean_size": null, "mean_absolute_difference_in_changes_between_members_as_percent_of_their_mean_size": null}}}]}